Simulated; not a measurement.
{"series": "Ordered monolayers: R–SH → RS* + H*; bare AlN(10-10); 2.16 molecules per nm²", "what_changes": "the tail", "about": "These values are gathered from the members' own records, and the series may have further members that aren't given here. A pair of members is compared in the methods that have both. The methods disagree on it if two put it in opposite orders, each by more than any stated margin, and it's otherwise too close to tell if one is within that margin. Signs are counted likewise. A percentage is null where the mean size is within the margin. Agreement between methods doesn't show that they're right.", "quantities": [{"quantity": "the energy of the equation, per molecule, in eV", "methods_and_checks": ["Plane-wave PAW DFT in VASP 6.6.1, at 0 K with no vibrations. rev-vdW-DF2 relaxed the structures, and r²SCAN+rVV10, optB88-vdW and BEEF-vdW are single points on those. These calculations missed our marks against measured monolayers, as their changes of work function are off by 69 to 87%, mostly too negative, and their energies are unchecked. A second, harder search of 55 random layers found a packing over 0.1 eV lower for 3 of them, by up to 0.3 eV (16%). It moved their changes of work function, which depend strongly on the packing, by about 0.14 eV (12%) on average, and by up to 1.6 eV."], "members": [{"member": "R = 1H,1H,2H,2H-perfluorohexyl", "rev-vdW-DF2": -3.54, "r²SCAN+rVV10": -3.77, "optB88-vdW": -3.84, "BEEF-vdW": -3.25}, {"member": "R = 1H,1H,2H,2H-perfluorodecyl", "rev-vdW-DF2": -3.78, "r²SCAN+rVV10": -4.22, "optB88-vdW": -4.31, "BEEF-vdW": -3.49}], "agreement": {"margin": 0.1, "all methods": {"on_each_member's_sign": {"agree": 2, "disagree": 0}, "on_each_pair's_order": {"agree": 1, "disagree": 0}}, "r²SCAN+rVV10 against rev-vdW-DF2": {"on_each_member's_sign": {"agree": 2, "disagree": 0}, "on_each_pair's_order": {"agree": 1, "disagree": 0}, "mean_difference": -0.335, "mean_absolute_difference_as_percent_of_the_mean_size": 9.2, "mean_absolute_difference_in_changes_between_members_as_percent_of_their_mean_size": 87.5}, "optB88-vdW against rev-vdW-DF2": {"on_each_member's_sign": {"agree": 2, "disagree": 0}, "on_each_pair's_order": {"agree": 1, "disagree": 0}, "mean_difference": -0.415, "mean_absolute_difference_as_percent_of_the_mean_size": 11.3, "mean_absolute_difference_in_changes_between_members_as_percent_of_their_mean_size": 95.8}, "BEEF-vdW against rev-vdW-DF2": {"on_each_member's_sign": {"agree": 2, "disagree": 0}, "on_each_pair's_order": {"agree": 1, "disagree": 0}, "mean_difference": 0.29, "mean_absolute_difference_as_percent_of_the_mean_size": 7.9, "mean_absolute_difference_in_changes_between_members_as_percent_of_their_mean_size": 0.0}}}, {"quantity": "the change of work function, in eV", "methods_and_checks": ["Plane-wave PAW DFT in VASP 6.6.1, at 0 K with no vibrations. rev-vdW-DF2 relaxed the structures, and r²SCAN+rVV10, optB88-vdW and BEEF-vdW are single points on those. These calculations missed our marks against measured monolayers, as their changes of work function are off by 69 to 87%, mostly too negative, and their energies are unchecked. A second, harder search of 55 random layers found a packing over 0.1 eV lower for 3 of them, by up to 0.3 eV (16%). It moved their changes of work function, which depend strongly on the packing, by about 0.14 eV (12%) on average, and by up to 1.6 eV."], "members": [{"member": "R = 1H,1H,2H,2H-perfluorohexyl", "rev-vdW-DF2": -0.2, "r²SCAN+rVV10": -0.16, "optB88-vdW": -0.2, "BEEF-vdW": -0.13}, {"member": "R = 1H,1H,2H,2H-perfluorodecyl", "rev-vdW-DF2": -0.63, "r²SCAN+rVV10": -0.6, "optB88-vdW": -0.62, "BEEF-vdW": -0.55}], "agreement": {"margin": 0.3, "all methods": {"on_each_member's_sign": {"agree": 1, "disagree": 0, "too_close_to_tell": 1}, "on_each_pair's_order": {"agree": 1, "disagree": 0}}, "r²SCAN+rVV10 against rev-vdW-DF2": {"on_each_member's_sign": {"agree": 1, "disagree": 0, "too_close_to_tell": 1}, "on_each_pair's_order": {"agree": 1, "disagree": 0}, "mean_difference": 0.035, "mean_absolute_difference_as_percent_of_the_mean_size": 8.4, "mean_absolute_difference_in_changes_between_members_as_percent_of_their_mean_size": 2.3}, "optB88-vdW against rev-vdW-DF2": {"on_each_member's_sign": {"agree": 1, "disagree": 0, "too_close_to_tell": 1}, "on_each_pair's_order": {"agree": 1, "disagree": 0}, "mean_difference": 0.005, "mean_absolute_difference_as_percent_of_the_mean_size": 1.2, "mean_absolute_difference_in_changes_between_members_as_percent_of_their_mean_size": 2.3}, "BEEF-vdW against rev-vdW-DF2": {"on_each_member's_sign": {"agree": 1, "disagree": 0, "too_close_to_tell": 1}, "on_each_pair's_order": {"agree": 1, "disagree": 0}, "mean_difference": 0.075, "mean_absolute_difference_as_percent_of_the_mean_size": 18.1, "mean_absolute_difference_in_changes_between_members_as_percent_of_their_mean_size": 2.3}}}]}